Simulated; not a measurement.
{"material": "Fm-3m TiN(100) on Fm-3m CaSe(100)", "family": "metals on semiconductors and insulators", "design": {"substrate": "CaSe", "film": "TiN", "fit": 1}, "method": "One abrupt interface between two stoichiometric slabs in vacuum, at 0 K, with the film strained to the substrate. Indices are on the axes of each space group's standard setting. Each crystal was relaxed beforehand in r²SCAN+rVV10 in VASP. The learned potential PET-MAD ranked its faces and endings, and with D3 chose the arrangement, and but for magnetic metals and some other magnets set the film's thinning and inner displacements and each slab's far face, which DFT holds as they are. r²SCAN+rVV10 in our DFT code (PAW, 480 eV, dipole correction) relaxed up to 6 Å on each side of the interface, and the same atoms of each slab alone, for up to three pairs of endings. The values are those of the pair with the highest work of separation less the cost of its two cuts, which is the potential's less what the bare slabs gain in DFT. Band edges are those of the unstrained bulk crystals in HSE06, plus any spin–orbit shift from r²SCAN in VASP, lined up by the atoms' potentials in each slab's middle, and followed to the interface along any field there.", "check_against_measurements": {"summary": "The barriers were compared with published measurements on 249 pairs, whatever face was measured and with a pair's two barriers related by its measured gap, and were 0.45 eV off for electrons and 0.53 for holes (root mean square), with the largest misses on wide gaps. Their differences between two substrates under one metal beat predicting none, though for electrons only narrowly without the gaps of over 5 eV, but those between two metals on one substrate didn't: they were 0.44 eV off against 0.38, though 70% of those measured at 0.2 eV or more had the right sign. The works were compared with those of 62 pairs, mostly from liquid drops on ceramics or glass and then raised by 28% (the median by which the solid metals' calculated surface energies exceed their liquids' measured surface tensions), and were 0.76 J/m² too high on average, most of all on nitrides, SiC and diamond, and their differences were worse than predicting none (1.04 against 0.54 J/m²). The dipole is unchecked. Where two metals' barriers were calculated to differ by 0.65 eV or more, the measured difference was typically a third of that, so a ranking of metals is the calculation's, and may not hold in real contacts. The 25 electron barriers that were calculated at 0.6 eV or less, with 1.5 eV or more for holes, were 0.5 eV too low on average. About a fifth of the library was added after this comparison: most of its magnets, ordered alloys and semimetals, every crystal of over 24 atoms, and those with Pr, Nd or a noble gas. Eleven electron barriers with those metals, seven of them Cr's, were then 0.77 eV off, or 0.43 without Cr on BN, which was 2.2 eV too low. Three more were stopped unfinished.", "properties": {"electron barrier": {"bar": "missed, with an error in a change of substrate of 0.63 eV, against a bar of 0.40 and 1.31 for predicting no change", "least_change_taken_as_resolved": "0.65 eV"}, "hole barrier": {"bar": "missed, with an error in a change of substrate of 0.80 eV, against a bar of 0.40 and 1.71 for predicting no change", "least_change_taken_as_resolved": "0.8 eV"}}, "failed": {"a barrier's change between two metals on one substrate": "an error of 0.44 eV, against a bar of 0.40 and 0.38 for predicting no change", "work of separation": "an error in a change of 1.04 J/m², against a bar of 0.45 and 0.54 for predicting no change"}}, "known_limit": "Against measurements of liquid metals on crystals with a gap, this method's works of separation did worse than predicting no change. They are those of ideal, clean faces, and can be many times the measured ones, above all on diamond, SiC and nitrides. Our DFT code often warns that a k-mesh, which is shifted off Γ, lacks the crystal's symmetry. For 107 bulk crystals with that warning, the HSE06 gaps were within 0.1 eV of VASP's. Its effect on the slabs is untested.", "warnings": ["Nothing tests how far the two crystals would react in time, or whether this interface could be grown. Other faces, endings or oxygen contents can give very different values."], "caution": "Some of these results are doubtful; see the notes after them.", "substrate": {"formula": "CaSe", "space_group": "Fm-3m", "lattice_lengths_A": [5.92, 5.92, 5.92], "face": "(100)", "cells_in_the_ending": 1, "outer_planes_before_relaxing": "CaSe, CaSe at 3.0 Å", "on_the_relaxed_bare_face": "each element's outermost atom lies at a depth of 0.0 Å for Se and 0.1 Å for Ca", "hse06_gap_eV": 2.85, "r2scan_rvv10_gap_without_spin_orbit_coupling_eV": 2.46, "spin_orbit_coupling_included": true, "bare_ionisation_energy_eV": 5.03, "bare_electron_affinity_eV": 2.18}, "film": {"formula": "TiN", "space_group": "Fm-3m", "lattice_lengths_A": [4.233, 4.233, 4.233], "face": "(100)", "cells_in_the_ending": 1, "outer_planes_before_relaxing": "TiN, TiN at 2.1 Å", "on_the_relaxed_bare_face": "each element's outermost atom lies at a depth of 0.0 Å for N and 0.2 Å for Ti", "note": "The lattice lengths are the unstrained crystal's, and the bare levels the strained film's.", "bare_work_function_eV": 2.78}, "fit": "2 cells of TiN(100) on 1 of CaSe(100), with [010] along [011], in 17.5 Å² and 38 atoms; the film is strained by −1.1% and −1.1% in the plane and +0.6% along its normal", "values": {"electron_barrier_eV": 0.22, "hole_barrier_eV": 2.63, "work_of_separation_J_per_m2": 0.52, "shortest_distance_across_A": 3.04, "interface_dipole_eV": 0.38}, "standard_errors": {"electron_barrier_eV": 0.2, "hole_barrier_eV": 0.2, "interface_dipole_eV": 0.2}, "definitions": {"electron_barrier_eV": "The substrate's conduction edge less the Fermi level.", "hole_barrier_eV": "The Fermi level less the substrate's valence edge.", "work_of_separation_J_per_m2": "The energy to part the interface into two relaxed slabs, with the film still strained.", "shortest_distance_across_A": "The shortest distance between an atom of the substrate and one of the film.", "interface_dipole_eV": "How far joining raises the film's levels against the substrate's, from where a common vacuum level puts them.", "standard_errors": "Rough allowances for tied endings, a field in a slab, charge in r²SCAN's bands or a semimetal's gap on the k-mesh. They aren't statistical, and leave out the method's own error."}, "search": ["the learned potential PET-MAD, with D3's dispersion, relaxed 32 placings, and has a work of separation of 0.73 J/m² for this one", "CaSe ends, before relaxing and in one cell of its face, in CaSe, CaSe at 3.0 Å", "TiN ends, before relaxing and in one cell of its face, in TiN, TiN at 2.1 Å"], "other_endings": [], "bonding": "shortest distance across 3.04 Å (Ti–Se, the film's atom first); contacts within 1.17 times their covalent radii and 0.7 Å of both atoms' shortest: Ti–Se 5.7 per nm² at 3.04 Å, Ti–Ca 5.7 per nm² at 3.30 Å", "structure": {"cell_A": [[4.186, 0.0, 0.0], [0.0, 4.186, 0.0], [0.0, 0.0, 44.8]], "symbols": "Ca Se Ca Se Ca Se Ca Se Ca Se Ca Se Ca Se Ti N Ti N Ti N Ti N Ti N Ti N Ti N Ti N Ti N Ti N Ti N Ti N", "substrate_atoms": 14, "positions_from_the_learned_potential_A": [[0.0, 4.19, 6.75], [2.09, 2.09, 6.64], [2.09, 2.09, 9.6], [4.18, 4.19, 9.64], [0.0, 0.0, 12.58], [2.09, 2.09, 12.58], [2.09, 2.09, 15.54], [0.0, 0.0, 15.54], [0.0, 0.0, 18.5], [2.09, 2.09, 18.5], [2.09, 2.09, 21.45], [4.18, 4.19, 21.45], [0.0, 4.18, 24.29], [2.09, 2.09, 24.47], [4.14, 2.1, 37.97], [4.14, 0.01, 38.16], [4.14, 0.01, 35.95], [4.14, 2.1, 35.97], [4.14, 2.11, 33.87], [4.14, 0.01, 33.84], [4.14, 0.01, 31.7], [4.14, 2.11, 31.75], [4.14, 2.1, 29.61], [4.14, 0.01, 29.62], [4.14, 0.01, 27.67], [4.14, 2.11, 27.45], [2.05, 0.01, 37.97], [2.05, 2.11, 38.16], [2.04, 2.1, 35.95], [2.04, 0.01, 35.97], [2.05, 0.01, 33.87], [2.05, 2.11, 33.84], [2.04, 2.11, 31.7], [2.05, 0.01, 31.75], [2.04, 0.01, 29.61], [2.04, 2.1, 29.58], [2.05, 2.1, 27.52], [2.04, 0.01, 27.45]], "relaxed_positions_A": [[0.0, 4.19, 6.75], [2.09, 2.09, 6.64], [2.09, 2.09, 9.6], [4.18, 4.19, 9.64], [0.0, 0.0, 12.58], [2.09, 2.09, 12.58], [2.09, 2.09, 15.54], [0.0, 0.0, 15.54], [0.0, 0.0, 18.5], [2.09, 2.09, 18.5], [2.09, 2.09, 21.47], [4.19, 4.18, 21.45], [0.01, 4.18, 24.34], [2.09, 2.09, 24.45], [4.14, 2.1, 37.96], [4.14, 0.01, 38.15], [4.14, 0.01, 35.94], [4.14, 2.1, 35.96], [4.14, 2.11, 33.86], [4.14, 0.01, 33.82], [4.14, 0.01, 31.69], [4.14, 2.1, 31.75], [4.14, 2.1, 29.63], [4.14, 0.01, 29.58], [4.14, 0.01, 27.64], [4.14, 2.1, 27.43], [2.05, 0.01, 37.96], [2.05, 2.1, 38.15], [2.04, 2.1, 35.94], [2.05, 0.01, 35.96], [2.05, 0.01, 33.86], [2.05, 2.1, 33.82], [2.05, 2.1, 31.68], [2.05, 0.01, 31.75], [2.05, 0.01, 29.63], [2.05, 2.1, 29.55], [2.05, 2.1, 27.49], [2.05, 0.01, 27.43]], "largest_force_eV_per_A": 0.027}, "notes_on_the_results": {"warnings": ["The Fermi level has reached r²SCAN's own conduction band, whose carriers hold it back, so the barriers are less sure. The edges are read just behind the relaxed atoms."]}, "run_times": ["structure search with the learned potential PET-MAD and D3 (38 atoms): 76 s on 16 vCPUs (AMD EPYC).", "r²SCAN+rVV10 potentials and edges of a bulk crystal in our DFT code (2 atoms): 9 s on 16 vCPUs (AMD EPYC).", "HSE06 band edges of a bulk crystal in our DFT code (2 atoms): 5 s on 16 vCPUs (AMD EPYC).", "r²SCAN+rVV10 relaxation of a slab in our DFT code, 3 runs (14 to 38 atoms): 24 to 74 s each on 16 vCPUs (AMD EPYC).", "r²SCAN+rVV10 single point of a slab in our DFT code, 3 runs (14 to 38 atoms): 13 to 58 s each on 16 vCPUs (AMD EPYC)."]}